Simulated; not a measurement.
{"series": "Thermal ALD from RuF5 and Al(CH3)2Cl and then H2", "what_changes": "the film or its face", "about": "These values are gathered from the members' own records, and the series may have further members that aren't given here. A pair of members is compared in the methods that have both. The methods disagree on it if two put it in opposite orders, each by more than any stated margin, and it's otherwise too close to tell if one is within that margin. Signs are counted likewise. A percentage is null where the mean size is within the margin. Agreement between methods doesn't show that they're right.", "quantities": [{"quantity": "the width of the film's window of self-limited growth up to 400 °C, in K (25 for each temperature in it)", "methods_and_checks": ["Our own mean-field simulations of thermal ALD on one face of the film, every 25 °C from 50 to 650 °C, with rate constants from plane-wave DFT: rev-vdW-DF2's structures and vibrations, and each functional's single points. Doses are 10 Pa of the precursor for 2 s and 100 Pa of each co-reactant for 10 s. optB88-vdW is close kin to rev-vdW-DF2, and RPBE has no dispersion, which can give a molecule a false barrier to landing. The model has only the film's own surface and buries free carbon only where a quantity says so, so it can miss the decomposition that ends a real window. It assumes that by-products never return, so that an uphill cycle can run, that a dose of Si or B limits itself, and that just one layer of a compound film can react in a cycle, and mixes freely. It also assumes that H and a co-reactant's own species don't crowd the precursor's, though in DFT's layers they do. Many windows rest on that, so a note gives rev-vdW-DF2's value with shared crowding where it differs. Each cycle has its own list of steps, whose choice can change a carbon-bearing precursor's growth hundreds of times, and decide whether there is any. A full layer can jam, since a step's products need their whole size in it, which can give a false lack of growth. Growth can be very sensitive to those sizes: making one residue 7% smaller cut one cycle's a hundredfold, and giving fragments that differ only in H their own sizes, in place of one, moved some onsets by over 200 K, in several functionals alike. Growth counts as the film's where it's near its composition, the precursor doesn't go on depositing with its residues, and no one foreign solid stays favoured, with over one atom a nm² of its foreign elements on the face, through all the doses (in unlimited growth, the precursor's) of the last cycle, or of most of the last ones where they swing. One usually is after some dose, so a real film may be impure. Growth doesn't count as self-limited where a longer dose of the precursor, or of a co-reactant with Al or Zn, was found to raise the deposit steeply, to several layers. All four functionals put every checked deposition from a halide, a carbonyl or RuO4 too far uphill, by about half of its enthalpy's mean size, so a lack of growth, or etching, may be false even where they agree. This model missed our pass mark against published processes (70% of each outcome right, and temperatures within 50 K, better than guessing their median and 75% in order). So did an earlier version, whose cases guided its changes. It ran at its own doses, on flat faces, and is fitted to no case, but wasn't built blind to any. Growth counted, self-limited or not, at any temperature that the paper tried, unless one foreign solid stayed favoured. The figures are rev-vdW-DF2's. Its new cases are too few for a pass. Of 6 processes that grew the metal, it grew it in 3, but all of those are just old cases with one more dose. In 6 that grew an oxide or a nitride, it grew no metal, but nothing else either. For 7 precursors, its temperatures of decomposition were a mean 219 K from the published ones (42% of the absolute temperature; +162 K with its sign), or 120 K (23%; +40 K) if their carbon can become graphite, against 85 K for guessing their median. Many of the published ones are only upper bounds, and one is disputed. On the old cases, which are no test of the changes, it grew the metal in 19 of the 24 that did (RPBE in 4, and rev-vdW-DF2 in 2 if every adsorbate crowds every other), and wrongly in 3 of the 11 that didn't. It was off by 78 K (16%; +58 K) in 18 lowest reported temperatures of growth, against 47 K for guessing, and by 267 K (50%; +255 K) in 8 of decomposition, or 126 K (24%; +37 K) with graphite, against 86 K. Temperatures outside 50 to 650 °C count as those ends, and without graphite 9 of the 15 precursors didn't decompose below 650 °C. Most of the processes that grew the metal burn the ligands of Ru, Rh or Ir, and none confirms the model's growth from a chloride, or of a silicide or an aluminide. The model also missed our pass mark on published processes for Co, Cu, Ni, Pt, W and four nitrides, with no silicide or aluminide among them. They were listed beforehand, but the model was then changed after runs on closely related cycles, and a few weren't calculated. In rev-vdW-DF2 it grew the metal in 13 of 15 that did (7 if every adsorbate crowds every other, and 4 in RPBE), though two of those were only a Cu precursor's own decomposition. The count stayed at 13 until more of nitrogen's steps were added, which made it 14, but that came after these results had been seen, so the gain is no test. It grew the metal in just 2 of 12 more that had been set aside as poorer tests. It grew a conducting nitride in 2 of 10 that did, and only from 450 °C. Of 28 that gave an oxide, another nitride or nothing, it wrongly grew the conductor in 11 (4 with that crowding), and nothing in 14. With O₂ or O₃ as the only co-reactant, all 12 processes of Co, Cu, Ni and W really gave oxides, but it gave the metal in 7. It was off by a mean 122 K (23% of the absolute temperature; +89 K with its sign) in 11 lowest reported temperatures of growth, most of all on the nitrides, against 79 K for guessing their median. In 11 temperatures of decomposition, many only bounds and none on Cu or Ni, it was off by 264 K (51%; +264 K), or 135 K (26%; +84 K) with graphite, against 66 K. Those figures count as 650 °C the 2 that didn't grow below that, and the 7 that didn't decompose (1 with graphite)."], "members": [{"member": "RuAl(100)", "note": "AlF or AlF3 or RuF4 (which is assumed to be as volatile as RhF4) leaves as fast as its vapour pressure in the model allows at 375 to 425 °C in rev-vdW-DF2; 175 and 475 to 575 °C in r²SCAN+rVV10; 150 to 175 and 425 °C in optB88-vdW. That rate is an upper bound, and the pressure can be several powers of ten off, so any etching, onset or end of growth there is unsure. In rev-vdW-DF2 at 400 °C a dose converts or removes nearly all of the main solid in the one layer within reach, so with a deeper reach it might go on. Near or below the simulated amounts of F*, DFT's layers rebuild the face or react, so their saturation is unsure, and a real face may go on reacting.", "rev-vdW-DF2": 0.0, "r²SCAN+rVV10": 0.0, "optB88-vdW": 0.0, "RPBE": 0.0}, {"member": "RuAl(110)", "note": "No calculated solid limits how fast AlHF2 can leave, so that volatility is assumed. AlClF2 or AlF or AlF3 or RuF4 (which is assumed to be as volatile as RhF4) leaves as fast as its vapour pressure in the model allows at 100 to 125 and 275 to 500 °C in rev-vdW-DF2; 175 to 200, 325 to 350 and 425 to 650 °C in r²SCAN+rVV10; 150 to 175, 275 to 350 and 425 to 550 °C in optB88-vdW; 150 to 175 °C in RPBE. That rate is an upper bound, and the pressure can be several powers of ten off, so any etching, onset or end of growth there is unsure. At 225 to 300 °C in rev-vdW-DF2; 375 to 400 °C in r²SCAN+rVV10; 250 to 300 and 375 to 400 °C in optB88-vdW the cycles don't settle, but swing, and their mean is given. Such swings need the model's uniform layer, and may not be real. In rev-vdW-DF2 at 225 to 400 °C a dose converts or removes nearly all of the main solid in the one layer within reach, so with a deeper reach it might go on.", "rev-vdW-DF2": 0.0, "r²SCAN+rVV10": 50.0, "optB88-vdW": 0.0, "RPBE": 0.0}], "agreement": {"margin": 25.0, "all methods but RPBE": {"on_each_member's_sign": {"agree": 0, "disagree": 0, "too_close_to_tell": 2}, "on_each_pair's_order": {"agree": 0, "disagree": 0, "too_close_to_tell": 1}}, "all methods": {"on_each_member's_sign": {"agree": 0, "disagree": 0, "too_close_to_tell": 2}, "on_each_pair's_order": {"agree": 0, "disagree": 0, "too_close_to_tell": 1}}, "r²SCAN+rVV10 against rev-vdW-DF2": {"on_each_member's_sign": {"agree": 0, "disagree": 0, "too_close_to_tell": 2}, "on_each_pair's_order": {"agree": 0, "disagree": 0, "too_close_to_tell": 1}, "mean_difference": 25.0, "mean_absolute_difference_as_percent_of_the_mean_size": null, "mean_absolute_difference_in_changes_between_members_as_percent_of_their_mean_size": null}, "optB88-vdW against rev-vdW-DF2": {"on_each_member's_sign": {"agree": 0, "disagree": 0, "too_close_to_tell": 2}, "on_each_pair's_order": {"agree": 0, "disagree": 0, "too_close_to_tell": 1}, "mean_difference": 0.0, "mean_absolute_difference_as_percent_of_the_mean_size": null, "mean_absolute_difference_in_changes_between_members_as_percent_of_their_mean_size": null}, "RPBE against rev-vdW-DF2": {"on_each_member's_sign": {"agree": 0, "disagree": 0, "too_close_to_tell": 2}, "on_each_pair's_order": {"agree": 0, "disagree": 0, "too_close_to_tell": 1}, "mean_difference": 0.0, "mean_absolute_difference_as_percent_of_the_mean_size": null, "mean_absolute_difference_in_changes_between_members_as_percent_of_their_mean_size": null}}}]}